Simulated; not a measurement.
{"title": "Native point defects in Re2Al", "crystal": {"formula": "Re2Al", "structure": "C11b", "space group": "I4/mmm (139)", "r²SCAN conventional cell's edges in Å, and its angles": [2.984, 2.984, 9.567, 90.0, 90.0, 90.0]}, "method": "Plane-wave PAW DFT in our DFT code, in a periodic cell of 96 sites, at the perfect crystal's lattice at 0 K, with no spin–orbit coupling or zero-point energy. The learned potential PET-MAD proposed the starting structures, and gives none of the values. Structures and vibrations are r²SCAN's, without spin, with 0.25 eV of Gaussian smearing and k-points about 0.21 Å⁻¹ apart. Energies are single points on an interpolated mesh that is three times as fine, extrapolated from 0.15 eV of smearing to none, each with a search for lower electronic and magnetic states at 0.37 Å⁻¹. PBEsol and RPBE take those structures, scaled to their own volumes of the crystal. The smooth cutoff's middle is 420 eV in r²SCAN and 360 eV in the others. Each energy is corrected to zero pressure, by r²SCAN's stress and bulk modulus. The vibrations of 2 higher forms were run separately, in 20 minutes on an H100, and aren't among its listed runs.", "lab_check": "This method missed its lab check. The main method differed from the measured values of 12 energies of vacancies' formation and migration by 12% on average; 5 elements' activation energies of self-diffusion by 3% on average; 5 elements' diffusion coefficients at high temperatures by a factor of 6.9 on average (all too low); 7 tracers' activation energies in compounds by 27% on average (5 too high); and 4 tracers' diffusion coefficients in compounds by a factor of 110 on average (all too low). Those are in Al, Co, Cu, Mo, MoSi2, Ni2Si, Ni3Al, NiAl, TiAl and W, and we found no firm value for Ru, Rh or Ir. Only the compounds' tracers were outside our limits. Compounds were taken as exactly stoichiometric, though a slight excess of one element can move their energies by more than these misses.", "our_tests": "In r²SCAN, in five or six crystals of high symmetry, cells of over twice the size moved 24 single defects' formation energies by 2% on average (0.13 eV at most), and 10 vacancies' barriers by 2% (0.08 eV). One of those cells' 9 searches for an interstitial missed its lowest form, by 0.2 eV. Denser k-points moved such energies by under 1% on average, and prefactors by up to threefold. A second search, on another potential, repeated 20 of 20 defects' barriers, and VASP's single points differed on 13 by under 1% on average (0.04 eV at most). A search can still miss a lower form or route. ", "about": "Defects are dilute and in equilibrium, which a real film may be far from at 400 °C or less. All methods take their entropies from r²SCAN's classical harmonic vibrations, with any under 1.0 THz raised to that, and with an even thermal expansion to first order. Electrons' and spins' entropies are left out. A compound's formation energies are effective ones: the slope of the Arrhenius plot of a defect's number at 300 °C, at a fixed composition, which is about zero for the defect that holds an excess. An excess of either element is held in solution, though a real crystal may shed it as another phase. Lengths are in Å, volumes in Å³, charges in e and moments in μB. Bader charges are rough, and are left out where the program found their basins unstable.", "search": "Each unlike site's vacancy or antisite was shaken, and an extra atom was tried in the holes and as dumbbells. DFT relaxed the lowest few of each. A compound's vacancy may fall lower by taking in an atom of the other element, which isn't sought here.", "supercell": [[0.0, -11.9363, 0.0], [-11.9363, 0.0, 0.0], [-5.9681, -5.9681, -9.5668]], "perfect crystal, in r²SCAN": {"Al": {"mean Bader charge": 2.13, "mean Bader volume": 4.7}, "Re": {"mean Bader charge": -1.06, "mean Bader volume": 19.0}}, "sets of far-apart defects that keep the composition, eV": {"the vacancies of one formula unit": {"r²SCAN": 8.15, "PBEsol": 8.44, "RPBE": 7.48}, "one antisite of each kind": {"r²SCAN": 2.77, "PBEsol": 2.82, "RPBE": 2.65}, "Re's vacancy and interstitial": {"r²SCAN": 10.84, "PBEsol": 10.93, "RPBE": 10.07}, "Al's vacancy and interstitial": {"r²SCAN": 10.4, "PBEsol": 10.39, "RPBE": 9.67}}, "defects": [{"defect": "Al vacancy", "stoichiometric": {"effective formation energy, eV": {"r²SCAN": 2.86, "PBEsol": 2.97, "RPBE": 2.63}, "log10 of its share of the sites at 400 °C": {"r²SCAN": -21.0, "PBEsol": -21.8, "RPBE": -19.3}}, "0.2 at.% more Al": {"effective formation energy, eV": {"r²SCAN": 3.78, "PBEsol": 3.91, "RPBE": 3.51}, "log10 of its share of the sites at 400 °C": {"r²SCAN": -25.8, "PBEsol": -26.8, "RPBE": -23.8}}, "0.2 at.% more Re": {"effective formation energy, eV": {"r²SCAN": 1.93, "PBEsol": 2.03, "RPBE": 1.74}, "log10 of its share of the sites at 400 °C": {"r²SCAN": -16.2, "PBEsol": -16.9, "RPBE": -14.7}}, "r²SCAN relaxation volume": -2.7, "in r²SCAN": {"parts": [{"part": "Al vacancy", "neighbours": {"Re": "8 at 2.64, 2 at 3.11", "Al": "4 at 2.97"}, "neighbours in the perfect cell": {"Re": "8 at 2.66, 2 at 3.16", "Al": "4 at 2.98"}, "neighbours' mean Bader charges": {"Re": -0.81, "Al": 2.06}}]}, "structure": {"elements, in order": "Al31Re64", "positions": [[-10.4555, -13.4283, -4.7834], [-7.4602, -13.4283, -4.7834], [-4.465, -13.4283, -4.7835], [-13.4284, -10.4554, -4.7835], [-10.4412, -10.4411, -4.7834], [-7.4602, -10.4404, -4.7834], [-4.4792, -10.4411, -4.7835], [-13.4284, -7.4601, -4.7834], [-10.4404, -7.4601, -4.7835], [-8.9513, -8.9512, 0.0097], [-7.4602, -7.4601, -4.7834], [-5.9691, -8.9512, 0.0099], [-4.48, -7.4602, -4.7834], [-2.9888, -8.957, -0.0001], [0.0047, -8.9569, -0.0001], [-13.4284, -4.4649, -4.7834], [-10.4412, -4.4791, -4.7835], [-8.9513, -5.9691, 0.0099], [-7.4602, -4.4799, -4.7834], [-5.9691, -5.9691, 0.0099], [-4.4793, -4.4792, -4.7834], [-2.9888, -5.9634, -0.0001], [0.0047, -5.9634, 0.0], [-8.957, -2.9887, -0.0001], [-5.9634, -2.9887, 0.0], [-2.9831, -2.983, -0.0099], [-0.0011, -2.983, -0.01], [-8.957, 0.0048, -0.0001], [-5.9634, 0.0048, 0.0], [-2.9831, -0.0009, -0.0099], [-0.001, -0.0009, -0.01], [-1.4922, -1.492, -1.6777], [-7.4602, -7.4602, -7.9535], [-10.4478, -1.492, -1.6421], [-16.4139, -7.4601, -7.952], [-7.4602, -1.492, -1.6177], [-13.4284, -7.4601, -7.9492], [-4.4726, -1.492, -1.6419], [-10.4428, -7.4601, -7.9518], [-1.4921, -10.4478, -1.642], [-7.4602, -16.4138, -7.9519], [-10.45, -10.4499, -1.636], [-16.4068, -16.4067, -7.9311], [-7.4602, -10.4428, -1.615], [-13.4285, -16.4088, -7.9249], [-4.4704, -10.4499, -1.6357], [-10.4499, -16.4066, -7.9309], [-1.492, -7.4601, -1.6178], [-7.4602, -13.4283, -7.9492], [-10.4428, -7.4601, -1.615], [-16.4089, -13.4284, -7.9249], [-14.9154, -14.9153, -6.3822], [-2.9791, -2.9789, -3.1848], [-7.4602, -7.4601, -1.6135], [-13.4284, -13.4283, -7.8892], [-11.9414, -14.9152, -6.3823], [-11.9414, -2.979, -3.1846], [-4.4776, -7.4602, -1.6149], [-10.4478, -13.4283, -7.9249], [-8.9454, -14.9204, -6.4027], [-8.9455, -2.9842, -3.1641], [-5.9749, -14.9205, -6.4027], [-5.9749, -2.9842, -3.1641], [-1.4921, -4.4725, -1.642], [-7.4603, -10.4427, -7.9518], [-10.45, -4.4704, -1.6358], [-16.4068, -10.4498, -7.9309], [-14.9153, -11.9414, -6.3823], [-2.9791, -11.9413, -3.1848], [-7.4603, -4.4775, -1.6149], [-13.4283, -10.4477, -7.9249], [-11.9414, -11.9413, -6.3823], [-11.9415, -11.9414, -3.1847], [-4.4704, -4.4703, -1.6358], [-10.4499, -10.4499, -7.9309], [-8.9455, -11.9361, -6.4028], [-8.9454, -11.9361, -3.1641], [-5.975, -11.9361, -6.4029], [-5.9749, -11.9361, -3.1642], [-14.9205, -8.9454, -6.4028], [-2.9842, -8.9455, -3.1641], [-11.9362, -8.9454, -6.4028], [-11.9362, -8.9454, -3.1641], [-8.9503, -8.9503, -6.4071], [-8.9503, -8.9502, -3.1597], [-5.9701, -8.9502, -6.4072], [-5.9701, -8.9503, -3.1597], [-14.9206, -5.9749, -6.4027], [-2.9843, -5.9749, -3.1641], [-11.9363, -5.9749, -6.4029], [-11.9362, -5.9749, -3.1642], [-8.9502, -5.97, -6.4072], [-8.9504, -5.97, -3.1597], [-5.9701, -5.97, -6.4072], [-5.9701, -5.97, -3.1596]]}}, {"defect": "Re vacancy", "stoichiometric": {"effective formation energy, eV": {"r²SCAN": 2.65, "PBEsol": 2.74, "RPBE": 2.42}, "log10 of its share of the sites at 400 °C": {"r²SCAN": -18.8, "PBEsol": -19.5, "RPBE": -17.1}}, "0.2 at.% more Al": {"effective formation energy, eV": {"r²SCAN": 2.18, "PBEsol": 2.27, "RPBE": 1.98}, "log10 of its share of the sites at 400 °C": {"r²SCAN": -16.3, "PBEsol": -17.0, "RPBE": -14.8}}, "0.2 at.% more Re": {"effective formation energy, eV": {"r²SCAN": 3.11, "PBEsol": 3.21, "RPBE": 2.87}, "log10 of its share of the sites at 400 °C": {"r²SCAN": -21.2, "PBEsol": -21.9, "RPBE": -19.4}}, "r²SCAN relaxation volume": -3.0, "in r²SCAN": {"parts": [{"part": "Re vacancy", "neighbours": {"Re": "4 at 2.55, 4 at 3.01, 1 at 3.32", "Al": "4 at 2.57, 1 at 3.13"}, "neighbours in the perfect cell": {"Re": "4 at 2.62, 4 at 2.98, 1 at 3.24", "Al": "4 at 2.66, 1 at 3.16"}, "neighbours' mean Bader charges": {"Re": -1.13, "Al": 2.02}}]}, "structure": {"elements, in order": "Al32Re63", "positions": [[-13.4284, -13.4285, -4.7522], [-10.4515, -13.4285, -4.7867], [-7.4603, -13.4285, -4.7862], [-4.469, -13.4285, -4.7866], [-13.4283, -10.4515, -4.7867], [-10.4677, -10.4677, -4.7678], [-7.4602, -10.4387, -4.7882], [-4.4527, -10.4678, -4.7676], [-13.4283, -7.4602, -4.7862], [-10.4386, -7.4602, -4.7882], [-8.951, -8.951, 0.001], [-7.4602, -7.4602, -4.7793], [-5.9694, -8.951, 0.001], [-4.4818, -7.4602, -4.7881], [-2.9829, -8.9467, 0.0039], [-0.001, -8.9467, 0.004], [-13.4283, -4.4689, -4.7866], [-10.4677, -4.4527, -4.7677], [-8.951, -5.9695, 0.0011], [-7.4603, -4.4818, -4.7882], [-5.9695, -5.9695, 0.0011], [-4.4528, -4.4527, -4.7676], [-2.9829, -5.9738, 0.004], [-0.0011, -5.9738, 0.004], [-8.9467, -2.983, 0.0041], [-5.9738, -2.983, 0.0041], [-2.9331, -2.9332, -0.0521], [-0.0508, -2.9332, -0.0522], [-8.9467, -0.0011, 0.004], [-5.9738, -0.0012, 0.004], [-2.9331, -0.0509, -0.0522], [-0.0508, -0.0508, -0.0522], [-7.4601, -7.4602, -7.8707], [-10.4146, -1.4921, -1.656], [-16.427, -7.4602, -7.966], [-7.4603, -1.4921, -1.6208], [-13.4284, -7.4602, -7.9387], [-4.5058, -1.4921, -1.6559], [-10.4297, -7.4602, -7.9661], [-1.492, -10.4147, -1.6561], [-7.4601, -16.427, -7.9661], [-10.4436, -10.4436, -1.5971], [-16.421, -16.421, -7.9594], [-7.4602, -10.4449, -1.6155], [-13.4284, -16.4121, -7.9496], [-4.4768, -10.4437, -1.597], [-10.4356, -16.4211, -7.9596], [-1.492, -7.4603, -1.6208], [-7.4601, -13.4284, -7.9388], [-10.4448, -7.4602, -1.6155], [-16.4121, -13.4284, -7.9495], [-14.9181, -14.9181, -6.4084], [-2.9583, -2.9584, -3.1096], [-7.4602, -7.4602, -1.6249], [-13.4284, -13.4284, -7.9519], [-11.9386, -14.9181, -6.4085], [-11.9622, -2.9583, -3.1097], [-4.4756, -7.4602, -1.6154], [-10.4445, -13.4284, -7.9497], [-8.9541, -14.9276, -6.4082], [-8.9476, -2.9944, -3.1652], [-5.9663, -14.9276, -6.408], [-5.9729, -2.9944, -3.1652], [-1.492, -4.5059, -1.6559], [-7.4601, -10.4298, -7.966], [-10.4436, -4.4768, -1.5969], [-16.421, -10.4357, -7.9594], [-14.9181, -11.9387, -6.4084], [-2.9583, -11.9623, -3.1097], [-7.4602, -4.4756, -1.6153], [-13.4284, -10.4446, -7.9495], [-11.9386, -11.9387, -6.4085], [-11.9621, -11.9622, -3.1098], [-4.4768, -4.4768, -1.5968], [-10.4356, -10.4357, -7.9595], [-8.9541, -11.9292, -6.4082], [-8.9476, -11.9261, -3.1654], [-5.9663, -11.9292, -6.408], [-5.9729, -11.9261, -3.1653], [-14.9276, -8.9541, -6.408], [-2.9943, -8.9476, -3.1653], [-11.9291, -8.9541, -6.4081], [-11.926, -8.9476, -3.1654], [-8.9648, -8.9649, -6.3912], [-8.9602, -8.9602, -3.1635], [-5.9555, -8.9649, -6.3911], [-5.9603, -8.9602, -3.1634], [-14.9276, -5.9663, -6.408], [-2.9944, -5.9728, -3.1652], [-11.9291, -5.9663, -6.4081], [-11.926, -5.9728, -3.1652], [-8.9648, -5.9555, -6.3912], [-8.9602, -5.9602, -3.1634], [-5.9555, -5.9555, -6.3911], [-5.9603, -5.9602, -3.1633]]}}, {"defect": "Al on Re's site", "stoichiometric": {"effective formation energy, eV": {"r²SCAN": 1.39, "PBEsol": 1.41, "RPBE": 1.33}, "log10 of its share of the sites at 400 °C": {"r²SCAN": -10.0, "PBEsol": -10.1, "RPBE": -9.5}}, "0.2 at.% more Al": {"effective formation energy, eV": {"r²SCAN": 0.0, "PBEsol": 0.0, "RPBE": 0.0}, "log10 of its share of the sites at 400 °C": {"r²SCAN": -2.7, "PBEsol": -2.7, "RPBE": -2.7}}, "0.2 at.% more Re": {"effective formation energy, eV": {"r²SCAN": 2.77, "PBEsol": 2.82, "RPBE": 2.65}, "log10 of its share of the sites at 400 °C": {"r²SCAN": -17.2, "PBEsol": -17.6, "RPBE": -16.3}}, "r²SCAN relaxation volume": 1.1, "in r²SCAN": {"parts": [{"part": "Al on Re's site", "neighbours": {"Re": "4 at 2.62, 4 at 3.01, 1 at 3.15", "Al": "4 at 2.74, 1 at 3.09"}, "Bader charge": 1.71, "Bader volume": 6.9}]}, "structure": {"elements, in order": "Al33Re63", "positions": [[-13.4282, -13.4284, -4.7269], [-10.4403, -13.4281, -4.7798], [-7.4603, -13.4281, -4.779], [-4.48, -13.4281, -4.7797], [-13.4282, -10.4403, -4.7797], [-10.4387, -10.4384, -4.7846], [-7.4603, -10.4264, -4.7968], [-4.4817, -10.4384, -4.7846], [-13.4284, -7.4601, -4.779], [-10.4265, -7.4603, -4.7969], [-8.9449, -8.9448, 0.0113], [-7.4602, -7.4603, -4.7937], [-5.9753, -8.9449, 0.0112], [-4.4938, -7.4603, -4.7968], [-2.9906, -8.9398, 0.0024], [0.0066, -8.9397, 0.0028], [-13.4283, -4.48, -4.7797], [-10.4384, -4.4819, -4.7849], [-8.9448, -5.9754, 0.0114], [-7.4602, -4.4939, -4.7969], [-5.9755, -5.9753, 0.0113], [-4.482, -4.4818, -4.7848], [-2.9907, -5.9804, 0.0026], [0.0066, -5.9805, 0.0028], [-8.9397, -2.9908, 0.0026], [-5.9805, -2.9906, 0.0025], [-3.0408, -3.041, 0.0079], [0.0567, -3.041, 0.0082], [-8.9398, 0.0068, 0.0028], [-5.9804, 0.0066, 0.0027], [-3.0411, 0.0569, 0.0082], [0.057, 0.0568, 0.0085], [-1.4918, -1.4923, -1.6381], [-7.4602, -7.4602, -8.0573], [-10.4206, -1.4921, -1.6486], [-16.4136, -7.4602, -7.9719], [-7.4603, -1.4919, -1.6253], [-13.4284, -7.4601, -7.9443], [-4.4996, -1.492, -1.6487], [-10.443, -7.4602, -7.972], [-1.4918, -10.4207, -1.6485], [-7.4602, -16.4135, -7.9717], [-10.426, -10.4258, -1.6007], [-16.4034, -16.4033, -7.9355], [-7.4602, -10.4352, -1.6091], [-13.4283, -16.4085, -7.9353], [-4.4943, -10.426, -1.6009], [-10.4532, -16.4034, -7.9357], [-1.492, -7.4601, -1.6253], [-7.4603, -13.4281, -7.9442], [-10.4351, -7.46, -1.6092], [-16.4086, -13.4283, -7.9353], [-14.9162, -14.9161, -6.3858], [-3.0023, -3.0023, -3.1494], [-7.4601, -7.4601, -1.6139], [-13.4283, -13.4284, -7.9348], [-11.9404, -14.9161, -6.3859], [-11.9179, -3.0023, -3.1494], [-4.4853, -7.46, -1.6093], [-10.448, -13.4283, -7.9356], [-8.9485, -14.9247, -6.4024], [-8.9425, -3.0003, -3.166], [-5.972, -14.9246, -6.4023], [-5.978, -3.0002, -3.166], [-1.4919, -4.4997, -1.6489], [-7.4603, -10.443, -7.9719], [-10.4257, -4.4946, -1.6009], [-16.4034, -10.4532, -7.9357], [-14.9161, -11.9404, -6.3859], [-3.0021, -11.9181, -3.1492], [-7.4602, -4.4852, -1.6095], [-13.4283, -10.4479, -7.9355], [-11.9405, -11.9404, -6.386], [-11.918, -11.9182, -3.1493], [-4.4946, -4.4945, -1.6011], [-10.4533, -10.4531, -7.9358], [-8.9486, -11.9317, -6.4024], [-8.9425, -11.9198, -3.1659], [-5.9719, -11.9317, -6.4024], [-5.9779, -11.9199, -3.1659], [-14.9249, -8.9484, -6.4024], [-3.0003, -8.9425, -3.1657], [-11.9318, -8.9483, -6.4024], [-11.9199, -8.9423, -3.1658], [-8.9416, -8.9415, -6.424], [-8.9495, -8.9495, -3.1715], [-5.9787, -8.9416, -6.4239], [-5.9708, -8.9496, -3.1716], [-14.9249, -5.9719, -6.4024], [-3.0005, -5.9779, -3.166], [-11.9318, -5.972, -6.4024], [-11.9197, -5.978, -3.166], [-8.9416, -5.9789, -6.424], [-8.9495, -5.9709, -3.1718], [-5.9788, -5.9788, -6.424], [-5.9709, -5.9709, -3.1719]]}}, {"defect": "Re on Al's site", "stoichiometric": {"effective formation energy, eV": {"r²SCAN": 1.39, "PBEsol": 1.41, "RPBE": 1.33}, "log10 of its share of the sites at 400 °C": {"r²SCAN": -10.0, "PBEsol": -10.1, "RPBE": -9.5}}, "0.2 at.% more Al": {"effective formation energy, eV": {"r²SCAN": 2.77, "PBEsol": 2.82, "RPBE": 2.65}, "log10 of its share of the sites at 400 °C": {"r²SCAN": -17.2, "PBEsol": -17.6, "RPBE": -16.3}}, "0.2 at.% more Re": {"effective formation energy, eV": {"r²SCAN": 0.0, "PBEsol": 0.0, "RPBE": 0.0}, "log10 of its share of the sites at 400 °C": {"r²SCAN": -2.7, "PBEsol": -2.7, "RPBE": -2.7}}, "r²SCAN relaxation volume": 1.4, "in r²SCAN": {"parts": [{"part": "Re on Al's site", "neighbours": {"Re": "8 at 2.66, 2 at 3.13", "Al": "4 at 3.04"}, "Bader charge": -0.23, "Bader volume": 15.8}]}, "structure": {"elements, in order": "Al31Re65", "positions": [[-10.3916, -13.4283, -4.7833], [-7.4602, -13.4283, -4.7834], [-4.5286, -13.4282, -4.7833], [-13.4282, -10.3917, -4.7833], [-10.4175, -10.4176, -4.7832], [-7.4602, -10.4413, -4.7834], [-4.5028, -10.4175, -4.7833], [-13.4281, -7.4601, -4.7833], [-10.4413, -7.4602, -4.7834], [-8.9449, -8.945, 0.0135], [-7.4602, -7.4602, -4.7835], [-5.9752, -8.9451, 0.0134], [-4.479, -7.4602, -4.7835], [-2.9841, -8.9522, -0.0001], [0.0001, -8.9523, 0.0], [-13.4282, -4.5285, -4.7833], [-10.4175, -4.5028, -4.7833], [-8.945, -5.9752, 0.0135], [-7.4602, -4.479, -4.7835], [-5.9753, -5.9753, 0.0134], [-4.5029, -4.5029, -4.7834], [-2.9841, -5.9681, -0.0001], [0.0001, -5.968, 0.0], [-8.9521, -2.9841, 0.0001], [-5.9681, -2.9841, 0.0], [-2.977, -2.977, -0.0136], [-0.0072, -2.9769, -0.0135], [-8.9522, 0.0, 0.0], [-5.968, 0.0001, 0.0], [-2.9769, -0.0072, -0.0136], [-0.0071, -0.0072, -0.0136], [-1.4921, -1.4921, -1.6545], [-7.4602, -7.4601, -7.9597], [-10.4455, -1.4921, -1.6243], [-16.415, -7.4601, -7.9553], [-7.4601, -1.492, -1.6144], [-13.4283, -7.4602, -7.9523], [-4.4749, -1.492, -1.6245], [-10.4416, -7.4602, -7.9554], [-1.492, -10.4455, -1.6244], [-7.4602, -16.4151, -7.9554], [-10.4424, -10.4424, -1.6142], [-16.4142, -16.4142, -7.9524], [-7.4601, -10.4415, -1.6113], [-13.4282, -16.411, -7.9422], [-4.4779, -10.4423, -1.6144], [-10.4424, -16.4142, -7.9525], [-1.492, -7.4601, -1.6144], [-7.4602, -13.4283, -7.9524], [-10.4415, -7.4601, -1.6113], [-16.4111, -13.4283, -7.9422], [-14.9368, -14.9369, -6.3756], [-3.0003, -3.0004, -3.1916], [-7.4601, -7.4602, -1.6073], [-13.4284, -13.4284, -7.9129], [-11.9198, -14.9369, -6.3755], [-11.9199, -3.0004, -3.1914], [-4.4788, -7.4601, -1.6116], [-10.4456, -13.4283, -7.9423], [-8.9481, -14.9243, -6.4055], [-8.9481, -2.988, -3.1613], [-5.9723, -14.9242, -6.4055], [-5.9723, -2.988, -3.1614], [-1.4921, -4.4748, -1.6244], [-7.4602, -10.4416, -7.9554], [-10.4423, -4.4778, -1.6143], [-16.4142, -10.4423, -7.9524], [-14.9369, -11.9198, -6.3755], [-3.0004, -11.9199, -3.1915], [-7.4601, -4.4788, -1.6115], [-13.4283, -10.4455, -7.9422], [-11.9198, -11.9199, -6.3756], [-11.9199, -11.9201, -3.1914], [-4.478, -4.478, -1.6145], [-10.4424, -10.4424, -7.9525], [-8.9482, -11.9324, -6.4055], [-8.9481, -11.9323, -3.1611], [-5.9722, -11.9323, -6.4055], [-5.9722, -11.9323, -3.1612], [-14.9242, -8.9481, -6.4054], [-2.9879, -8.9481, -3.1614], [-11.9323, -8.9482, -6.4054], [-11.9323, -8.9481, -3.1612], [-8.9478, -8.9478, -6.4053], [-8.9478, -8.9478, -3.1615], [-5.9726, -8.9478, -6.4053], [-5.9725, -8.9478, -3.1617], [-14.9242, -5.9722, -6.4054], [-2.9879, -5.9722, -3.1614], [-11.9323, -5.9721, -6.4054], [-11.9323, -5.9721, -3.1612], [-8.9478, -5.9725, -6.4053], [-8.9478, -5.9725, -3.1615], [-5.9726, -5.9725, -6.4053], [-5.9726, -5.9725, -3.1618], [-13.4284, -13.4284, -4.7843]]}}, {"defect": "Al interstitial", "stoichiometric": {"effective formation energy, eV": {"r²SCAN": 7.54, "PBEsol": 7.42, "RPBE": 7.04}, "log10 of its share of the sites at 400 °C": {"r²SCAN": -53.5, "PBEsol": -52.6, "RPBE": -49.8}}, "0.2 at.% more Al": {"effective formation energy, eV": {"r²SCAN": 6.62, "PBEsol": 6.48, "RPBE": 6.16}, "log10 of its share of the sites at 400 °C": {"r²SCAN": -48.7, "PBEsol": -47.7, "RPBE": -45.2}}, "0.2 at.% more Re": {"effective formation energy, eV": {"r²SCAN": 8.47, "PBEsol": 8.36, "RPBE": 7.93}, "log10 of its share of the sites at 400 °C": {"r²SCAN": -58.3, "PBEsol": -57.6, "RPBE": -54.3}}, "r²SCAN relaxation volume": 20.7, "in r²SCAN": {"parts": [{"part": "Al interstitial", "neighbours": {"Al": "1 at 2.15, 2 at 2.41, 1 at 2.70", "Re": "2 at 2.24"}}], "other atoms far off any site, with that distance": [["Al", 0.75]]}, "structure": {"elements, in order": "Al33Re64", "positions": [[-13.4329, -13.4242, -4.7835], [-10.4382, -13.4344, -4.7835], [-7.4463, -13.4418, -4.7834], [-4.4863, -13.4247, -4.7834], [-13.4, -10.4726, -4.7835], [-10.4484, -10.4396, -4.7835], [-7.4358, -10.412, -4.7835], [-4.4658, -10.5098, -4.7835], [-13.3622, -7.4702, -4.7835], [-10.4481, -7.4501, -4.7835], [-8.9456, -8.959, 0.0], [-7.6526, -7.4769, -4.7837], [-5.978, -8.986, 0.0332], [-3.9475, -7.9885, -4.7837], [-3.014, -8.9223, -0.0034], [0.0121, -8.9011, -0.0214], [-13.4604, -4.5009, -4.7835], [-10.4308, -4.4901, -4.7835], [-9.0036, -5.9803, 0.0215], [-7.3737, -4.5626, -4.7832], [-5.9404, -5.9959, 0.0574], [-4.4593, -4.2847, -4.7838], [-2.9502, -5.9583, 0.0333], [-0.012, -5.9561, 0.0], [-8.9824, -2.9539, 0.0034], [-5.956, -2.9327, 0.0212], [-2.9772, -2.9907, -0.0001], [-0.0099, -3.0177, -0.0333], [-8.9185, 0.0099, -0.0334], [-5.98, 0.012, -0.0002], [-3.0352, -0.0121, -0.0216], [0.0277, -0.0277, -0.0574], [0.5029, -0.5043, 4.784], [-1.491, -1.5065, -1.6264], [-7.514, -7.5098, -8.049], [-10.4371, -1.4993, -1.6557], [-16.3823, -7.4903, -8.0485], [-7.4655, -1.4696, -1.6245], [-13.4163, -7.4389, -7.9705], [-4.4812, -1.4805, -1.6109], [-10.4558, -7.4549, -7.9565], [-1.4568, -10.4796, -1.5629], [-7.5418, -16.3307, -8.0782], [-10.4298, -10.4453, -1.6262], [-16.3627, -16.3586, -8.0489], [-7.4429, -10.4315, -1.6441], [-13.441, -16.4297, -7.923], [-4.4973, -10.4561, -1.5968], [-10.4666, -16.4071, -7.9427], [-1.4801, -7.4389, -1.5964], [-7.4654, -13.406, -7.9425], [-10.4558, -7.455, -1.6105], [-16.4177, -13.4168, -7.9561], [-14.9302, -14.9163, -6.4097], [-2.9939, -2.9801, -3.1575], [-7.5141, -7.51, -1.5177], [-13.4273, -13.4428, -7.9407], [-11.9443, -14.9289, -6.3831], [-11.9444, -2.9926, -3.184], [-4.4458, -7.4905, -1.5181], [-10.4369, -13.4357, -7.9114], [-8.9387, -14.9339, -6.3919], [-8.9388, -2.9976, -3.175], [-5.9826, -14.9228, -6.4495], [-5.9826, -2.9865, -3.1172], [-1.5047, -4.4934, -1.6439], [-7.4428, -10.4315, -7.9229], [-10.4667, -4.4708, -1.6242], [-16.4338, -10.4561, -7.9701], [-14.911, -11.9408, -6.4182], [-2.9747, -11.9408, -3.149], [-7.5421, -4.3942, -1.4885], [-13.393, -10.4796, -8.0043], [-11.934, -11.9385, -6.3989], [-11.9341, -11.9385, -3.1682], [-4.4262, -4.4222, -1.5177], [-10.4298, -10.4453, -7.9408], [-8.9438, -11.9282, -6.3831], [-8.9438, -11.9282, -3.1839], [-5.9605, -11.9268, -6.3905], [-5.9605, -11.9267, -3.1763], [-14.8349, -9.0375, -6.5371], [-2.8987, -9.0374, -3.03], [-11.9317, -8.9615, -6.4184], [-11.9317, -8.9616, -3.1487], [-8.9564, -8.9423, -6.4099], [-8.9564, -8.9423, -3.1571], [-5.9307, -8.8687, -6.3769], [-5.9308, -8.8687, -3.1897], [-15.0037, -6.0057, -6.3773], [-3.0676, -6.0057, -3.1897], [-11.9456, -5.9758, -6.3909], [-11.9457, -5.9758, -3.1761], [-8.9498, -5.9537, -6.4498], [-8.9498, -5.9537, -3.117], [-6.0436, -5.8926, -6.8667], [-6.0436, -5.8925, -2.6992]]}}, {"defect": "Al interstitial", "stoichiometric": {"effective formation energy, eV": {"r²SCAN": 7.59, "PBEsol": 7.59, "RPBE": 7.16}, "log10 of its share of the sites at 400 °C": {"r²SCAN": -53.9, "PBEsol": -53.9, "RPBE": -50.7}}, "0.2 at.% more Al": {"effective formation energy, eV": {"r²SCAN": 6.67, "PBEsol": 6.65, "RPBE": 6.28}, "log10 of its share of the sites at 400 °C": {"r²SCAN": -49.1, "PBEsol": -48.9, "RPBE": -46.2}}, "0.2 at.% more Re": {"effective formation energy, eV": {"r²SCAN": 8.52, "PBEsol": 8.53, "RPBE": 8.04}, "log10 of its share of the sites at 400 °C": {"r²SCAN": -58.8, "PBEsol": -58.8, "RPBE": -55.2}}, "r²SCAN relaxation volume": 20.4, "in r²SCAN": {"parts": [{"part": "Al interstitial", "neighbours": {"Re": "1 at 2.19, 2 at 2.28, 2 at 2.53, 1 at 2.59", "Al": "1 at 2.42"}, "Bader charge": 1.99, "Bader volume": 4.3}], "dumbbell": "Al and Re share Re's site, 2.19 Å apart along about ⟨01-1⟩.", "other atoms far off any site, with that distance": [["Re", 1.15]]}}, {"defect": "Al interstitial", "stoichiometric": {"effective formation energy, eV": {"r²SCAN": 7.69, "PBEsol": 7.63, "RPBE": 7.25}, "log10 of its share of the sites at 400 °C": {"r²SCAN": -54.3, "PBEsol": -53.8, "RPBE": -51.0}}, "0.2 at.% more Al": {"effective formation energy, eV": {"r²SCAN": 6.77, "PBEsol": 6.69, "RPBE": 6.37}, "log10 of its share of the sites at 400 °C": {"r²SCAN": -49.4, "PBEsol": -48.9, "RPBE": -46.4}}, "0.2 at.% more Re": {"effective formation energy, eV": {"r²SCAN": 8.62, "PBEsol": 8.57, "RPBE": 8.13}, "log10 of its share of the sites at 400 °C": {"r²SCAN": -59.1, "PBEsol": -58.8, "RPBE": -55.5}}, "r²SCAN relaxation volume": 19.2, "in r²SCAN": {"parts": [{"part": "Al interstitial", "neighbours": {"Re": "2 at 2.17, 2 at 2.40, 2 at 2.64", "Al": "1 at 2.45"}, "Bader charge": 1.9, "Bader volume": 4.6}], "dumbbell": "Al and Re share Re's site, 2.17 Å apart.", "other atoms far off any site, with that distance": [["Re", 0.97], ["Re", 0.73]]}}, {"defect": "Re interstitial", "stoichiometric": {"effective formation energy, eV": {"r²SCAN": 8.19, "PBEsol": 8.19, "RPBE": 7.65}, "log10 of its share of the sites at 400 °C": {"r²SCAN": -58.7, "PBEsol": -58.7, "RPBE": -54.7}}, "0.2 at.% more Al": {"effective formation energy, eV": {"r²SCAN": 8.65, "PBEsol": 8.66, "RPBE": 8.09}, "log10 of its share of the sites at 400 °C": {"r²SCAN": -61.2, "PBEsol": -61.2, "RPBE": -57.0}}, "0.2 at.% more Re": {"effective formation energy, eV": {"r²SCAN": 7.73, "PBEsol": 7.72, "RPBE": 7.21}, "log10 of its share of the sites at 400 °C": {"r²SCAN": -56.3, "PBEsol": -56.2, "RPBE": -52.4}}, "r²SCAN relaxation volume": 25.3, "in r²SCAN": {"parts": [{"part": "Re interstitial", "neighbours": {"Re": "2 at 2.26", "Al": "4 at 2.40"}, "Bader charge": -2.29, "Bader volume": 22.4}], "other atoms far off any site, with that distance": [["Re", 0.64], ["Re", 0.64]]}, "structure": {"elements, in order": "Al32Re65", "positions": [[-10.4552, -13.4388, -4.7835], [-7.4493, -13.4388, -4.7836], [-4.6776, -13.2268, -4.7837], [-13.4388, -10.4551, -4.7836], [-10.4469, -10.4467, -4.7836], [-7.4576, -10.4468, -4.7836], [-4.4656, -10.4551, -4.7836], [-13.4387, -7.4492, -4.7835], [-10.4469, -7.4576, -4.7836], [-8.9521, -8.9523, -0.1229], [-7.4576, -7.4575, -4.7836], [-5.9179, -8.9522, -0.051], [-4.4656, -7.4492, -4.7836], [-2.9841, -8.9522, -0.0002], [-0.0503, -8.9522, -0.0509], [-13.2265, -4.678, -4.7837], [-10.4552, -4.4657, -4.7835], [-8.9522, -5.9179, -0.0509], [-7.4493, -4.4657, -4.7835], [-5.9682, -5.9682, -0.0001], [-4.6778, -4.6778, -4.7837], [-2.9841, -6.0186, 0.0507], [0.0, -5.9681, -0.0001], [-8.9522, -2.984, -0.0002], [-6.0186, -2.9841, 0.0506], [-2.984, -2.9841, 0.1227], [0.0504, -2.9841, 0.0506], [-8.9522, -0.0503, -0.051], [-5.9683, 0.0002, -0.0002], [-2.9841, 0.0504, 0.0506], [0.0001, 0.0001, -0.0002], [-13.2267, -13.2266, -4.7837], [-1.4247, -1.4247, -1.4686], [-7.46, -7.46, -7.926], [-10.4382, -1.5096, -1.6237], [-16.3947, -7.4662, -7.9436], [-7.4663, -1.5096, -1.6237], [-13.446, -7.4662, -7.9437], [-4.5435, -1.4247, -1.4686], [-10.4444, -7.46, -7.9262], [-1.5097, -10.4381, -1.6236], [-7.4663, -16.3947, -7.9436], [-10.4443, -10.4443, -1.6412], [-16.4796, -16.4796, -8.0983], [-7.4601, -10.4443, -1.6414], [-13.3612, -16.4796, -8.0983], [-4.4585, -10.4382, -1.6237], [-10.4382, -16.3947, -7.9437], [-1.5097, -7.4662, -1.6235], [-7.4663, -13.446, -7.9435], [-10.4443, -7.4601, -1.641], [-16.4796, -13.3611, -8.0983], [-14.9204, -14.9203, -7.0432], [-2.9842, -2.984, -2.5232], [-7.4601, -7.4601, -1.6412], [-13.3611, -13.3612, -8.0983], [-11.9808, -14.9204, -6.4178], [-11.9809, -2.9841, -3.1492], [-4.4585, -7.4662, -1.6236], [-10.4382, -13.446, -7.9435], [-8.9523, -14.9204, -6.3801], [-8.9523, -2.9841, -3.187], [-5.9237, -14.9204, -6.418], [-5.9235, -2.9841, -3.1492], [-1.4248, -4.5434, -1.4686], [-7.46, -10.4444, -7.9258], [-10.4382, -4.4585, -1.6235], [-16.3947, -10.4382, -7.9435], [-14.9203, -11.9807, -6.418], [-2.984, -11.9809, -3.1492], [-7.4663, -4.4585, -1.6236], [-13.446, -10.4382, -7.9436], [-11.9262, -11.9261, -6.4307], [-11.9262, -11.9262, -3.1364], [-4.5434, -4.5434, -1.4686], [-10.4444, -10.4444, -7.926], [-8.9523, -11.9465, -6.3925], [-8.9523, -11.9465, -3.1747], [-5.9782, -11.9262, -6.4307], [-5.9782, -11.9262, -3.1366], [-14.9203, -8.9521, -6.3802], [-2.984, -8.9521, -3.187], [-11.9466, -8.9521, -6.3926], [-11.9465, -8.9521, -3.1746], [-8.9523, -8.9521, -6.3841], [-8.9523, -8.9521, -3.1832], [-5.9579, -8.9521, -6.3926], [-5.9579, -8.9521, -3.1747], [-14.9203, -5.9237, -6.4178], [-2.984, -5.9235, -3.1493], [-11.9261, -5.9783, -6.4308], [-11.9262, -5.9783, -3.1363], [-8.9523, -5.9579, -6.3926], [-8.9523, -5.9579, -3.1746], [-5.9783, -5.9782, -6.4308], [-5.9783, -5.9782, -3.1364], [-14.9202, -14.9205, -4.7831]]}}], "run_times": ["r²SCAN relaxation of the crystal, and its stresses in each functional, in our DFT code (3 atoms): 130 s on 16 vCPUs (AMD EPYC).", "r²SCAN relaxation in our DFT code (96 atoms): 7 s on one H200.", "r²SCAN single point, with a search for lower electronic states, in our DFT code (96 atoms): 17 s on one H200.", "PBEsol single point, with a search for lower electronic states, in our DFT code (96 atoms): 13 s on one H200.", "RPBE single point, with a search for lower electronic states, in our DFT code (96 atoms): 13 s on one H200.", "r²SCAN vibrations in our DFT code, 2 runs (96 atoms): 12 to 13 s each on one H200.", "search for forms on a learned potential, 6 runs (95 to 97 atoms): 26 to 99 s each on 16 vCPUs (Intel Xeon).", "r²SCAN single points on proposed structures in our DFT code, 7 runs (95 to 97 atoms): 34 to 373 s each on 16 vCPUs (AMD EPYC, Intel Xeon).", "r²SCAN relaxation in our DFT code, 9 runs (95 to 97 atoms): 55 to 227 s each on 16 vCPUs (AMD EPYC, Intel Xeon).", "r²SCAN single point, with a search for lower electronic states, in our DFT code, 8 runs (95 to 97 atoms): 231 to 898 s each on 16 vCPUs (AMD EPYC, Intel Xeon).", "PBEsol single point, with a search for lower electronic states, in our DFT code, 8 runs (95 to 97 atoms): 113 to 1,119 s each on 16 vCPUs (AMD EPYC, Intel Xeon).", "RPBE single point, with a search for lower electronic states, in our DFT code, 8 runs (95 to 97 atoms): 109 to 507 s each on 16 vCPUs (AMD EPYC, Intel Xeon).", "r²SCAN vibrations in our DFT code (95 atoms): 2,193 s on 16 vCPUs (AMD EPYC).", "r²SCAN vibrations, for some of the atoms, in our DFT code, 8 runs (95 to 97 atoms): 1,978 to 7,296 s each on 16 vCPUs (AMD EPYC, Intel Xeon).", "r²SCAN vibrations, for some of the atoms, in our DFT code, 3 runs (97 atoms): 117 to 124 s each on one H100."]}